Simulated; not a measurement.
{"reaction": "W((CH3)3CN)2(N(CH3)2)2 + H → W(CH3C(CH2)(CH3)N)((CH3)3CN)(N(CH3)2)2 + H2", "what": "Abstraction in the gas: H takes H from C.", "abbreviations": {"(CH3)3CN": "tert-butylimido, bound by N"}, "about": "One reaction of two uncharged molecules in the gas. The first is a precursor for atomic layer or chemical vapour deposition, a fragment of one or the product of its earlier exchanges, and the other a co-reactant, etchant, by-product or radical that it may meet. Such reactions run where doses overlap, and are only analogues of those on a surface. The reaction was listed by rule, so the same pair may react faster in another way, and its molecules may never have been made. Each is taken as a monomer, though some, such as BH3 and many of Al's, dimerise. Formulas show which atoms are joined, and no multiple bonds.", "method": {"program": "PySCF 2.15.1, in Gaussian basis sets with density fitting. Elements beyond Kr have scalar-relativistic core potentials, and lighter ones no relativity.", "search": "The learned potential OrbMol-v2 searched each molecule's shapes, conformers and spins. It sought the path from random guesses with the bonds half made, and by drawing the free molecules together, and followed each saddle down on both sides. Isomers of one complex are taken to interconvert freely.", "structures": "The lowest few forms of each molecule and the lowest path's saddles were relaxed in ωB97X-D3(BJ), in def2-TZVP with def2-SVP on C and H. So were that path's intermediates, and the reactants' complex and the deepest one where the potential binds them by over 34 kJ/mol, in one whole spin. That functional also gave the harmonic vibrations (by finite differences), the dipoles, the Mayer bond orders and the Hirshfeld charges, whose free atoms are spherical, spin-restricted Hartree–Fock ones.", "energies": "Single points on those structures in def2-TZVPD, with no counterpoise correction. ωB97M-V is the main method, and each molecule has the spin that is lowest in it. Open shells are unrestricted, and so is a singlet saddle, pair's complex or molecule with a partly filled d shell, where ωB97X-D3(BJ) finds that lower. Those states were tested for stability only in that functional, from which the others start. The d⁰ molecules of Cr, Ru and Os were tested too, unless a doubt says otherwise, but are taken as open shells only where all four functionals prefer that by 8 kJ/mol or more, since exact exchange favours it. Other singlet molecules are restricted and untested. r²SCAN has no exact exchange, and usually puts barriers too low. Spin–orbit coupling is left out, but for the levels of free O, OH and halogen atoms, which are from separate first-order PBE0 runs in our DFT code.", "thermal_terms": "Ideal gases at 1 bar, of rigid rotors with unscaled harmonic vibrations, each in one conformer. The entropy of modes under about 100 cm⁻¹ is damped by Grimme's formula. All the methods share these terms.", "rates": "Transition-state theory from the free reactants over each saddle, with Eckart's tunnelling. That is in series with their meeting, as hard spheres 5 Å across, and with the products' parting, by detailed balance with such a meeting (or for a single product, with its falling apart at kT/h). They're forward rates, in the limit of high pressure, with any complex in a steady state. An error of 10 kJ/mol changes one eightfold at 300 °C. The shared entropies' error can be tenfold too, and isn't in the spread."}, "known_errors": ["Against measurements on small molecules, ωB97M-V missed three of our five marks. Its reaction enthalpies are off by 7 kJ/mol on average (8%) in 27 cases with no transition metal, which passed, and by 20 (24%) in 14 with one, which missed. Its 16 rates of abstraction are off threefold on average, which passed. Its 12 other rates are off twentyfold, and their changes between like cases by 106%, which missed. The worst are its only two of transition metals: Ti(NMe2)4 with NH3 is ten million times too slow, for no known reason, and Fe(CO)4 with H2, which changes spin, 20,000 times too fast. Its 20 activation energies are off by 7 kJ/mol (42%), which missed. In that order CCSD(T), which lacks that Ti case, is off by 6%, 16%, elevenfold, eightfold and 21%. Four more cases have no calculated rate. Nearly all the rates are of silanes and germanes, and none is of Mo, W, Ru, Rh or Ir, nor of an exchange between centres, a silylation, an addition to an oxo or a transfer of O.", "In 47 random cases with a rate, most of them small, a separate search from other random starts gave one over ten times higher in 1 (2%), by 300,000 times, and over ten times lower in 2.", "DFT refines only the potential's lowest saddle for a stage, unless that fails. "], "molecules": {"W((CH3)3CN)2(N(CH3)2)2": {"spin": "singlet", "reacting_bonds": ["C–H 1.10 Å, order 0.96"], "charges_e": ["W +0.65", "C -0.12"], "dipole_D": 0.29, "symmetry_number": 2}, "H": {"spin": "doublet", "dipole_D": 0.0, "symmetry_number": 1}, "W(CH3C(CH2)(CH3)N)((CH3)3CN)(N(CH3)2)2": {"spin": "doublet", "charges_e": ["W +0.65"], "dipole_D": 0.62, "symmetry_number": 1}, "H2": {"spin": "singlet", "reacting_bonds": ["H–H 0.76 Å, order 1.00"], "dipole_D": 0.0, "symmetry_number": 2}}, "reaction_enthalpy_at_298_K_kJ_mol": {"ωB97M-V": -0.7, "PW6B95-D3(BJ)": -4.9, "PBE0-D3(BJ)": -0.3, "r²SCAN-D4": -20.9, "range": "20.6 kJ/mol, of values near zero", "signs": "too near zero to tell"}, "of_which_zero_point_kJ_mol": -12.4, "reaction_entropy_at_298_K_J_mol_K": 33.3, "ωB97M-V_reaction_free_energy_at_1_bar_kJ_mol": {"100 °C": -13.1, "200 °C": -16.8, "300 °C": -20.6, "400 °C": -24.5}, "paths": [{"whole_spin": "doublet", "tries": 224, "path": "The lowest found. A lower one may exist.", "stages": [{"saddle_between": "the reactants' complex and the products' complex, by descents on the potential, whose saddle is like this one", "imaginary_mode_cm-1": "1327i", "enthalpy_over_the_free_reactants_at_298_K_kJ_mol": {"ωB97M-V": 39.6, "PW6B95-D3(BJ)": 30.5, "PBE0-D3(BJ)": 26.8, "r²SCAN-D4": 9.0, "range": "30.6 kJ/mol, 116% of their mean size", "signs": "agree"}, "of_which_zero_point_kJ_mol": -6.5, "entropy_at_298_K_J_mol_K": -82.6, "parting": ["C–H 1.41 Å, order 0.42"], "forming": ["H–H 0.92 Å, order 0.57"], "charge_on_the_first_reactants_atoms_e": 0.04, "spin_on_them": 0.63, "structure_Å": "W 0.00 0.00 0.00; C 1.09 3.23 -1.67; H 1.21 4.28 -1.97; H 1.17 2.59 -2.57; H 1.91 2.96 -0.99; C -0.26 2.99 -0.98; C -0.37 3.84 0.30; H -1.33 3.65 0.80; H 0.44 3.57 0.99; H -0.30 4.91 0.06; C -1.41 3.31 -1.93; H -2.41 3.26 -1.49; H -1.29 4.67 -2.27; H -1.34 2.82 -2.91; N -0.38 1.60 -0.63; C 2.83 1.57 1.95; H 2.58 2.32 1.18; H 2.06 1.63 2.74; H 3.80 1.83 2.39; C 2.85 0.17 1.34; C 3.88 0.10 0.19; H 4.89 0.32 0.56; H 3.88 -0.90 -0.26; H 3.62 0.83 -0.59; C 3.20 -0.87 2.42; H 3.19 -1.89 1.99; H 4.19 -0.68 2.85; H 2.45 -0.84 3.23; N 1.55 -0.15 0.80; C -0.76 -1.04 -2.73; H -1.36 -0.12 -2.65; H -0.11 -0.96 -3.62; H -1.46 -1.89 -2.90; N 0.02 -1.24 -1.52; C 0.86 -2.43 -1.59; H 0.24 -3.34 -1.71; H 1.55 -2.38 -2.46; H 1.46 -2.53 -0.68; C -1.16 -1.34 2.45; H -0.13 -1.70 2.46; H -1.35 -0.81 3.40; H -1.83 -2.22 2.41; N -1.39 -0.46 1.31; C -2.74 0.08 1.28; H -2.86 0.76 0.43; H -2.96 0.63 2.21; H -3.49 -0.73 1.19; H -1.19 5.57 -2.47"}], "lowest_complexes_found": [{"what": "the reactants' complex", "enthalpy_over_the_free_reactants_at_298_K_kJ_mol": {"ωB97M-V": -42.1, "PW6B95-D3(BJ)": -45.3, "PBE0-D3(BJ)": -40.2, "r²SCAN-D4": -57.5, "range": "17.3 kJ/mol, 37% of their mean size", "signs": "agree"}, "entropy_at_298_K_J_mol_K": -98.2, "parting": ["C–H 1.10 Å, order 0.96"], "forming": ["H–H 3.26 Å, order 0.00"], "other_bonds_between_the_two": ["W–H 1.77 Å, order 0.90"], "charge_on_the_first_reactants_atoms_e": 0.11, "spin_on_them": 0.94}]}], "rates": {"°C": [100, 200, 300, 400], "log10_rate_constant_cm3_per_molecule_and_s": {"ωB97M-V": [-15.7, -14.6, -13.8, -13.2], "PW6B95-D3(BJ)": [-14.5, -13.6, -13.0, -12.5], "PBE0-D3(BJ)": [-14.0, -13.2, -12.6, -12.2], "r²SCAN-D4": [-11.6, -11.3, -11.0, -10.8], "range": [4.1, 3.3, 2.8, 2.4]}, "ωB97M-V_log10_chance_per_collision": [-7.1, -6.0, -5.2, -4.7], "ωB97M-V_limited_at_300_°C_by": "a saddle", "ωB97M-V_tunnelling_factor_at_the_highest_saddle": [3.5, 2.1, 1.7, 1.5]}, "run_times": ["search over shapes, conformers and spins, with the learned potential OrbMol-v2, 2 runs (46 to 47 atoms): 286 to 465 s each on 16 vCPUs (AMD EPYC).", "ωB97X-D3(BJ) relaxations and vibrations, and single points in four functionals, in PySCF, 2 runs (46 to 47 atoms): 10,201 to 15,348 s each on 32 vCPUs (AMD EPYC).", "ωB97X-D3(BJ) relaxations and vibrations, and single points in four functionals, in PySCF, 2 runs (1 to 2 atoms): 3 to 8 s each on 4 vCPUs (AMD EPYC).", "search over shapes, conformers and spins, with the learned potential OrbMol-v2 (2 atoms): 12 s on 4 vCPUs (Intel Xeon).", "search for a reaction's path, with the learned potential OrbMol-v2 (48 atoms): 3,327 s on 16 vCPUs (AMD EPYC).", "ωB97X-D3(BJ) saddle search and vibrations, and single points in four functionals, in PySCF (48 atoms): 14,974 s on 32 vCPUs (AMD EPYC).", "ωB97X-D3(BJ) relaxation of a complex, its vibrations, and single points in four functionals, in PySCF (48 atoms): 22,672 s on 32 vCPUs (AMD EPYC).", "search for a reaction's path, with the learned potential OrbMol-v2 (48 atoms): 1,466 s on 32 vCPUs (Intel Xeon)."]}